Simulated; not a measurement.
{"property": "binding of a point defect to a dislocation", "host": "Ta", "host_structure": "bcc", "dislocation": "⟨100⟩ edge dislocation", "burgers_vector": "⟨100⟩, 3.28 Å long", "line": "⟨011⟩", "glide_plane": "{011}", "defect": "V in place of Ta", "series": ["Substitutes for Ta, and its vacancy, at the ⟨100⟩ edge dislocation in Ta, by defect", "V in place of Ta at the dislocations of Ta, by dislocation", "Substitutional V at the ⟨100⟩ edge dislocation in bcc elements, by host"], "definition": "The defect's energy in the perfect crystal less that at its best place found at the core, each over the same cell without it, so that a positive value means attraction. The defect is defined by the atoms added and removed, and may take any shape.", "cell": "A periodic cell of 408 atoms, 9.3 Å long along the line, has two straight dislocations of opposite sign. Each lies 19 Å from the nearest other, and the cell was strained to cancel its mean normal stresses across the line, which leaves shear stresses of up to 0.1 GPa. One dislocation takes the defect.", "method": "Plane-wave PAW DFT in our DFT code, at 0 K, with no vibrations or spin–orbit coupling. Every run has a cutoff of 330 eV (the middle of its fade, and below the program's default for many elements), with our DFT code's larger frozen core for Ta, and Gaussian smearing of 0.25 eV. PBEsol relaxed the structures, at its own lattice. The values in r²SCAN and RPBE are single points on those, scaled to each one's own volume. Each supercell's energy follows our DFT code's search for lower electronic states, magnetic ones included. The reference is a perfect supercell of 252 atoms with the same length along the line. Forces are under 0.02 eV/Å, with the atoms over 11 Å across the line from the defect held, on a 1×1×2 k-mesh that is shifted by a quarter step. Half-shifted meshes of 2×2×7 and 3×3×7 in the two cells, run from the same moments with no new search, change PBEsol's binding by +0.00 eV, which is added to each method's value. They also decide between places within 0.08 eV.", "search": "At the core the learned potential PET-OMat made 47 relaxations, from unlike sites and from random leaps. DFT relaxed 4 structures: the lowest of those and some sites picked for their strain or bonding. The perfect crystal was searched likewise, with 1 in DFT.", "known_errors": "This kind of calculation narrowly missed its check against measurements. r²SCAN gave 9 of 13 bindings within a factor of 1.5 (median error 18%), while H in Al, N in Fe, O in Ta and Ag in Al were 36 to 70% too weak. Differences between like cases had 13 of 16 signs right, but a median error of 53%, where 50% was allowed. That covers only the hosts Al, Fe, Ni, Cu, Ag, Ta and W. In a test with embedded-atom potentials, this cell bound a vacancy 25% more strongly in W and 1% more strongly in Fe than a cell over twice as wide. In 5 DFT repeats, a line at least half as long again changed the binding by 0.015 eV (3%) on average. In 11 random cases, a search twice as wide and from another seed changed none by over 0.03 eV (3%). On nine bindings in Al, Cu, Mo and W, eight of them in smaller cells, r²SCAN in VASP differed by 0.012 eV (2%) on average, and by at most 0.035 eV (9%). On 27 in Al, Nb and Ta it differed by 0.029 eV (4%) on average, and most for Fe, whose moments differed too: by 0.12 eV (14%) in Ta, and by 0.23 eV in Nb, where our DFT code found no binding. In 58 tests of r²SCAN, PBEsol and RPBE on small cells, these settings gave forces within 0.5% of those at 600 eV with the default cores.", "binding_energy_eV": {"PBEsol": 1.01, "r²SCAN": 0.95, "RPBE": 0.92}, "agreement": "All find attraction. They span 0.09 eV, or 9% of their mean size.", "by_place": {"about": "PBEsol's binding at each unlike place that it relaxed, on the relaxations' mesh, plus the finer meshes' change of the best place's binding. So the other rows can be 0.1 eV off.", "columns": ["x from the core's middle (Å)", "y", "the clean site's volume (% over the crystal's)", "nearest atoms", "binding (eV)"], "rows": [[0.4, -1.2, -9.6, "11 Ta at 2.56–3.14 Å", 1.01], [-1.2, -1.2, -3.0, "9 Ta at 2.51–2.87 Å", 0.89], [-13.6, -0.2, 0.0, "14 Ta at 2.77–3.29 Å", 0.0, "between the dislocations"], [1.1, 1.6, 23.6, "5 Ta at 2.47–3.01 Å", -0.25]]}, "structures_in_PBEsol": {"about": "Of the main states. Atoms are given in Å from the guest, with z along the line, and at the core y normal to {011}. The crystal's nearest neighbours are 2.84 Å apart. A Löwdin charge depends on its basis, and suits only a comparison of the two places.", "clean_core": {"atoms_unlike_the_crystal's_by_common_neighbour_analysis_in_4.64_ang_of_line": {"other": 10}}, "at_the_core": {"ang_from_the_core's_middle": 1.3, "side": "the extra half-plane's (compressed)", "clean_site's_Voronoi_volume_percent_over_the_crystal's": -9.6, "nearest_atoms": "11 Ta at 2.56–3.14 Å", "ang_off_its_site": 0.1, "host_atoms_that_moved_over_0.3_bonds": 0, "Lowdin_charge_e": 0.29, "moment_added_to_the_cell_muB": 0.0, "atoms": ["V 0.00 0.00 0.00", "Ta 1.55 -2.04 0.00", "Ta -1.57 -2.05 0.00", "Ta 0.02 2.59 0.00", "Ta -1.36 0.34 -2.25", "Ta -1.36 0.34 2.25", "Ta 1.34 0.39 2.27", "Ta 1.34 0.39 -2.27", "Ta 2.78 0.59 0.00", "Ta -2.80 0.60 0.00", "Ta -0.01 -2.11 2.32", "Ta -0.01 -2.11 -2.32"]}, "in_the_perfect_crystal": {"nearest_atoms": "14 Ta at 2.79–3.28 Å", "ang_off_its_site": 0.0, "host_atoms_that_moved_over_0.3_bonds": 0, "Lowdin_charge_e": 0.36, "moment_added_to_the_cell_muB": 0.0, "atoms": ["V 0.00 0.00 0.00", "Ta -1.61 -2.28 0.00", "Ta 1.61 2.28 0.00", "Ta -1.61 2.28 0.00", "Ta 1.61 -2.28 0.00", "Ta -1.61 0.00 -2.28", "Ta 1.61 0.00 2.28", "Ta 1.61 0.00 -2.28", "Ta -1.61 0.00 2.28", "Ta -3.28 0.00 0.00", "Ta 3.28 0.00 0.00", "Ta 0.00 -2.32 -2.32", "Ta 0.00 2.32 2.32", "Ta 0.00 2.32 -2.32", "Ta 0.00 -2.32 2.32"]}}, "run_times": ["PBEsol relaxation of the host alone in the dipole's cell, with a search for lower electronic states, in our DFT code (408 atoms): 94 s on one H100.", "a search of a defect's sites and shapes, with the learned potential PET-OMat, 2 runs (252 to 408 atoms): 51 to 92 s each on 16 vCPUs (AMD EPYC).", "PBEsol relaxation of the defect in the dipole's cell, with a search for lower electronic states, in our DFT code, 4 runs (408 atoms): 95 to 106 s each on one H100.", "PBEsol single point of the host alone in the dipole's cell, on a finer mesh, in our DFT code (408 atoms): 31 s on one H100.", "PBEsol single point of the defect in the dipole's cell, on a finer mesh, in our DFT code (408 atoms): 32 s on one H100.", "r²SCAN single point of the defect in the dipole's cell, with a search for lower electronic states, in our DFT code (408 atoms): 149 s on one H100.", "r²SCAN single point of the host alone in the dipole's cell, with a search for lower electronic states, in our DFT code (408 atoms): 131 s on one H100.", "RPBE single point of the defect in the dipole's cell, with a search for lower electronic states, in our DFT code (408 atoms): 78 s on one H100.", "RPBE single point of the host alone in the dipole's cell, with a search for lower electronic states, in our DFT code (408 atoms): 87 s on one H100.", "PBEsol relaxation of the host alone in the perfect supercell, with a search for lower electronic states, in our DFT code (252 atoms): 33 s on one H100.", "PBEsol relaxation of the defect in the perfect supercell, with a search for lower electronic states, in our DFT code (252 atoms): 39 s on one H100.", "PBEsol single point of the host alone in the perfect supercell, on a finer mesh, in our DFT code (252 atoms): 27 s on one H100.", "PBEsol single point of the defect in the perfect supercell, on a finer mesh, in our DFT code (252 atoms): 24 s on one H100.", "r²SCAN single point of the defect in the perfect supercell, with a search for lower electronic states, in our DFT code (252 atoms): 59 s on one H100.", "r²SCAN single point of the host alone in the perfect supercell, with a search for lower electronic states, in our DFT code (252 atoms): 57 s on one H100.", "RPBE single point of the defect in the perfect supercell, with a search for lower electronic states, in our DFT code (252 atoms): 39 s on one H100.", "RPBE single point of the host alone in the perfect supercell, with a search for lower electronic states, in our DFT code (252 atoms): 38 s on one H100."]}